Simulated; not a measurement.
{"formula": "CsCmS2", "space_group": "R-3m", "property": "magnetic ground state among collinear orders", "method": {"name": "r²SCAN+rVV10", "program": "dft", "known_error": "On compounds of Ce, Yb and the actinides in our tests, it told rightly whether a magnet has a net moment or is an antiferromagnet in 29 of 41, and gave moments to 30 of 43 that have no magnetic order."}, "notes": ["The moments are spins alone, and a site's is that within a sphere whose radius is about 0.4 of its atom's shortest bond.", "The values with spin–orbit coupling rest on a further run, with no atom moved and the spins started along c. All the others leave it out.", "Nearly all the compounds of Cm from which the hull is built are copies of like elements' compounds, so a missing competing phase is likelier than usual.", "The gap in r²SCAN+rVV10 is typically 20 to 30% too narrow, by our tests.", "With spin–orbit coupling a gap in r²SCAN+rVV10 is usually too narrow, so it needn't be nearer the real one than the gap without."], "caution": "Some of these results are doubtful; see the notes after them.", "values": {"magnetic_order": "antiferromagnetic", "kind_of_order_is_decided_in_this_method": true, "net_moment_μB_per_formula_unit": 0.0, "site_moments_μB": {"Cm": [6.71, -6.71]}, "with_spin_orbit": {"sizes_of_spin_moments_μB": {"Cm": 6.53}}, "without_it_on_the_same_k_points": {"sizes_of_spin_moments_μB": {"Cm": 6.71}}, "list_of_orders": [{"order": "spins opposed in 2/3 of the Cm–Cm pairs at 4.15 Å, 1/3 at 7.18 Å and 1/3 at 8.39 Å", "energy_meV_per_magnetic_atom": -9.5}, {"order": "the ground state's order (spins opposed in 2/3 of the Cm–Cm pairs at 4.15 Å, 2/3 at 7.18 Å and 1/3 at 8.39 Å)", "energy_meV_per_magnetic_atom": -9.5}, {"order": "spins opposed in 2/3 of the Cm–Cm pairs at 4.15 Å, 2/3 at 7.18 Å and 2/3 at 8.39 Å", "energy_meV_per_magnetic_atom": -9.4}, {"order": "spins opposed in none of the Cm–Cm pairs at 4.15 Å, none at 7.18 Å and all at 8.39 Å", "energy_meV_per_magnetic_atom": 0.0}, {"order": "parallel spins", "energy_meV_per_magnetic_atom": 0}]}, "structure": {"cell": {"a": 4.146, "c": 24.111}, "sites": [["Cs", "3a", 0, 0, 0], ["Cm", "3b", 0, 0, 0.5], ["S", "6c", 0, 0, 0.2286]], "relaxed_in": "r²SCAN+rVV10", "starting_structure": "a guess, made by putting other elements into another crystal's structure, with its cell estimated from like compounds, by learned potentials and a fit to DFT's volumes"}, "ground_state": {"method": "r²SCAN+rVV10", "program": "dft", "energy_above_hull_meV_per_atom": 0}, "notes_on_the_results": {"notes": ["By their coarse meshes of k-points, the list's energies can be several meV off.", "Spins are opposed in 2/3 of the Cm–Cm pairs at 4.15 Å. The spins form alternating (101) layers, 3.6 Å apart.", "This is the lowest state found from five collinear starts. The list's distances and energies, per Cm, are from rougher runs with fewer k-points, on the structure relaxed from parallel spins. With the full k-points, and relaxed only where that promised a gain, this state lies 9.3 meV per Cm below parallel spins. Relaxing this order promised next to no gain, so its structure is the one to which the parallel start relaxed.", "By our own fit to the orders' energies, the Cm–Cm pairs at 4.15 Å favour opposed spins, yet this order has 1/3 of them parallel. So a non-collinear order, which this search leaves out, may be lower."]}}